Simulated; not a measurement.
{"series": "Ideal strengths of η′-phase Cu6Sn5", "what_changes": "the load", "about": "These values are gathered from the members' own records, and the series may have further members that aren't given here. A pair of members is compared in the methods that have both. The methods disagree on it if two put it in opposite orders, each by more than any stated margin, and it's otherwise too close to tell if one is within that margin. Signs are counted likewise. A percentage is null where the mean size is within the margin. Agreement between methods doesn't show that they're right.", "quantities": [{"quantity": "the peak stress, in GPa", "methods_and_checks": [{"for": ["tension along [0 0 1]", "tension along [0 1 0]", "tension along [1 0 0]"], "about": "The ideal strength is the first peak of the true stress against the engineering strain, along a path that keeps the cell's periodicity and the symmetry that the load leaves. It is an upper bound for a crystal with no defects, and real ones usually fail far below it. Each functional followed its own path in VASP 6.6.1 (a patched build). On the cases calculated so far, the main method missed its check against published measurements, most of them taken from abstracts or at second hand: the limit in tension should be at least the strength of the best whiskers, nanowires and sheets, and was 2.4 times that at the median of 31 axes. But it was over 10% below in 5, mostly fcc metals along [1 1 0], whose measurements are themselves doubtful. Over all, the order was right in 84% of the pairs whose measurements differ by over 30%."}, {"for": ["shear on (1 0 0) along [0 1 0]", "shear on (1 1 0) along [-1 1 0]", "shear on (1 1 0) along [1 -1 0]"], "about": "The ideal strength is the first peak of the true stress against the engineering strain, along a path that keeps the cell's periodicity and the symmetry that the load leaves. It is an upper bound for a crystal with no defects, and real ones usually fail far below it. Each functional followed its own path in VASP 6.6.1 (a patched build). On the cases calculated so far, the main method missed its check against published measurements, most of them taken from abstracts or at second hand: a crystal's lowest limit in shear differed from the stress at an indenter's first pop-in by 38% (1.9 GPa) at the median of 22 crystals, and was the higher in 12, and the order was right in 83% of the pairs whose measurements differ by over 30%."}], "members": [{"member": "tension along [0 0 1]", "note": "In r²SCAN the path becomes unstable at no more than 15.0% strain and 8.76 GPa, which is 98% of its highest stress, by a long elastic wave that runs along about (1, 0, 0) in x, y and z and moves the atoms along (0, -1, -0.3), or else by a phonon at Γ, which is imaginary in the same test. Beyond that the crystal would leave this path. It may fail there, or turn into a less symmetric form that carries more, which wasn't followed. r²SCAN gave no phonons or elastic constants with no load. Its run crashed, or ran out of time or memory. r²SCAN gave no further test of stability, so it's less certain than usual where the instability begins. Its run crashed, or ran out of time or memory.", "r2SCAN": 8.94, "PBEsol": 9.11, "RPBE": 6.63}, {"member": "tension along [0 1 0]", "note": "r²SCAN gave no phonons or elastic constants with no load. Its run crashed, or ran out of time or memory. In r²SCAN the structure changes abruptly, or the stress dips, just past 11.2% strain and 7.75 GPa, so its highest stress may be another form's.", "r2SCAN": 8.77, "PBEsol": 8.43, "RPBE": 6.17}, {"member": "tension along [1 0 0]", "note": "r²SCAN gave no test of stability. Its run crashed, or ran out of time or memory.", "r2SCAN": 8.02, "PBEsol": 8.41, "RPBE": 6.24}, {"member": "shear on (1 0 0) along [0 1 0]", "note": "r²SCAN gave no phonons or elastic constants with no load. Its run crashed, or ran out of time or memory.", "r2SCAN": 6.06, "PBEsol": 6.19, "RPBE": 4.48}, {"member": "shear on (1 1 0) along [-1 1 0]", "note": "r²SCAN gave no phonons or elastic constants with no load. Its run crashed, or ran out of time or memory.", "r2SCAN": 6.27, "PBEsol": 6.21, "RPBE": 4.57}, {"member": "shear on (1 1 0) along [1 -1 0]", "note": "r²SCAN gave no phonons or elastic constants with no load. Its run crashed, or ran out of time or memory.", "r2SCAN": 5.52, "PBEsol": 5.61, "RPBE": 4.13}], "agreement": {"margin": 0.2, "all methods": {"on_each_member's_sign": {"agree": 6, "disagree": 0}, "on_each_pair's_order": {"agree": 12, "disagree": 0, "too_close_to_tell": 3}}, "PBEsol against r2SCAN": {"on_each_member's_sign": {"agree": 6, "disagree": 0}, "on_each_pair's_order": {"agree": 12, "disagree": 0, "too_close_to_tell": 3}, "mean_difference": 0.0633, "mean_absolute_difference_as_percent_of_the_mean_size": 2.7, "mean_absolute_difference_in_changes_between_members_as_percent_of_their_mean_size": 16.2}, "RPBE against r2SCAN": {"on_each_member's_sign": {"agree": 6, "disagree": 0}, "on_each_pair's_order": {"agree": 12, "disagree": 0, "too_close_to_tell": 3}, "mean_difference": -1.89, "mean_absolute_difference_as_percent_of_the_mean_size": 26.1, "mean_absolute_difference_in_changes_between_members_as_percent_of_their_mean_size": 30.8}}}, {"quantity": "the strain at the peak, in per cent", "methods_and_checks": [{"for": ["tension along [0 0 1]", "tension along [0 1 0]", "tension along [1 0 0]"], "about": "The ideal strength is the first peak of the true stress against the engineering strain, along a path that keeps the cell's periodicity and the symmetry that the load leaves. It is an upper bound for a crystal with no defects, and real ones usually fail far below it. Each functional followed its own path in VASP 6.6.1 (a patched build). On the cases calculated so far, the main method missed its check against published measurements, most of them taken from abstracts or at second hand: the limit in tension should be at least the strength of the best whiskers, nanowires and sheets, and was 2.4 times that at the median of 31 axes. But it was over 10% below in 5, mostly fcc metals along [1 1 0], whose measurements are themselves doubtful. Over all, the order was right in 84% of the pairs whose measurements differ by over 30%."}, {"for": ["shear on (1 0 0) along [0 1 0]", "shear on (1 1 0) along [-1 1 0]", "shear on (1 1 0) along [1 -1 0]"], "about": "The ideal strength is the first peak of the true stress against the engineering strain, along a path that keeps the cell's periodicity and the symmetry that the load leaves. It is an upper bound for a crystal with no defects, and real ones usually fail far below it. Each functional followed its own path in VASP 6.6.1 (a patched build). On the cases calculated so far, the main method missed its check against published measurements, most of them taken from abstracts or at second hand: a crystal's lowest limit in shear differed from the stress at an indenter's first pop-in by 38% (1.9 GPa) at the median of 22 crystals, and was the higher in 12, and the order was right in 83% of the pairs whose measurements differ by over 30%."}], "members": [{"member": "tension along [0 0 1]", "note": "In r²SCAN the path becomes unstable at no more than 15.0% strain and 8.76 GPa, which is 98% of its highest stress, by a long elastic wave that runs along about (1, 0, 0) in x, y and z and moves the atoms along (0, -1, -0.3), or else by a phonon at Γ, which is imaginary in the same test. Beyond that the crystal would leave this path. It may fail there, or turn into a less symmetric form that carries more, which wasn't followed. r²SCAN gave no phonons or elastic constants with no load. Its run crashed, or ran out of time or memory. r²SCAN gave no further test of stability, so it's less certain than usual where the instability begins. Its run crashed, or ran out of time or memory.", "r2SCAN": 17.5, "PBEsol": 17.5, "RPBE": 17.5}, {"member": "tension along [0 1 0]", "note": "r²SCAN gave no phonons or elastic constants with no load. Its run crashed, or ran out of time or memory. In r²SCAN the structure changes abruptly, or the stress dips, just past 11.2% strain and 7.75 GPa, so its highest stress may be another form's.", "r2SCAN": 18.6, "PBEsol": 17.5, "RPBE": 12.8}, {"member": "tension along [1 0 0]", "note": "r²SCAN gave no test of stability. Its run crashed, or ran out of time or memory.", "r2SCAN": 12.5, "PBEsol": 13.8, "RPBE": 15.0}, {"member": "shear on (1 0 0) along [0 1 0]", "note": "r²SCAN gave no phonons or elastic constants with no load. Its run crashed, or ran out of time or memory.", "r2SCAN": 19.0, "PBEsol": 19.7, "RPBE": 19.2}, {"member": "shear on (1 1 0) along [-1 1 0]", "note": "r²SCAN gave no phonons or elastic constants with no load. Its run crashed, or ran out of time or memory.", "r2SCAN": 19.2, "PBEsol": 19.2, "RPBE": 19.2}, {"member": "shear on (1 1 0) along [1 -1 0]", "note": "r²SCAN gave no phonons or elastic constants with no load. Its run crashed, or ran out of time or memory.", "r2SCAN": 17.5, "PBEsol": 17.5, "RPBE": 17.5}], "agreement": {"margin": 2.0, "all methods": {"on_each_member's_sign": {"agree": 6, "disagree": 0}, "on_each_pair's_order": {"agree": 4, "disagree": 1, "too_close_to_tell": 10}}, "PBEsol against r2SCAN": {"on_each_member's_sign": {"agree": 6, "disagree": 0}, "on_each_pair's_order": {"agree": 5, "disagree": 0, "too_close_to_tell": 10}, "mean_difference": 0.15, "mean_absolute_difference_as_percent_of_the_mean_size": 3.0, "mean_absolute_difference_in_changes_between_members_as_percent_of_their_mean_size": 36.1}, "RPBE against r2SCAN": {"on_each_member's_sign": {"agree": 6, "disagree": 0}, "on_each_pair's_order": {"agree": 4, "disagree": 1, "too_close_to_tell": 10}, "mean_difference": -0.517, "mean_absolute_difference_as_percent_of_the_mean_size": 8.1, "mean_absolute_difference_in_changes_between_members_as_percent_of_their_mean_size": 107.7}}}]}